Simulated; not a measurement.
{"subject": "Segregation of Mg to the Σ9 (221)[1-10] symmetric tilt boundary of Rh (fcc)", "series": ["Guests at the Σ9 (221)[1-10] symmetric tilt boundary of Rh (fcc), in which the guest changes", "Mg at the grain boundaries of Rh (fcc), in which the boundary changes", "Mg at the Σ9 (221)[1-10] symmetric tilt boundary of fcc metals, in which the host changes"], "method": "Plane-wave PAW r²SCAN, at a cutoff of 450 eV, with no spin–orbit coupling, zero-point energy or entropy. The periodic cell has 152 sites and one guest for every 0.87 nm² of the boundary, 9.7 Å from its images. Its size is fixed, and its second boundary, whose atoms are held, is 12.3 Å away. The learned potential PET-MAD proposed forms at the boundary from 21 starts. r²SCAN relaxed 6 of those forms, mostly the likeliest to be lowest. The perfect crystal, in a cell of 108 sites, was searched likewise. The starts had the guest both on sites and in holes, and an atom that it replaces goes to the perfect crystal. A guest beside a vacancy wasn't tried, and a large one may lie lower there. Relaxations ran to 0.015 eV/Å, looser than the program's default, on 4 k-points with a Gaussian smearing of 0.25 eV. Each energy is a single point on 28 k-points, at a smearing of 0.15 eV, with a search for lower electronic states, extrapolated to no smearing. In those the program solves a few k-points and interpolates to the rest, which isn't its default, and the search's trials take a coarser mesh. The other cells' meshes are about as dense. The other methods are such single points on r²SCAN's lowest structures, scaled to their own volume of Rh: PBEsol (360 eV, lengths × 0.9943) and RPBE (360 eV, lengths × 1.0142). Neighbours are an element's atoms up to 1.25 times as far as its nearest. A segregation energy is a form's energy less that of the guest's lowest form in the perfect crystal, so a negative one means that the boundary binds it. Whether the guest would dissolve or precipitate isn't tested.", "known_errors": "In our tests on 14 cases in metals, twice the area moved the lowest segregation energy by 0.04 eV on average (6% of the mean size, and at most 0.20 eV), and the change in the work of separation by 0.05 eV on average (5% of the mean size, and at most 0.39 eV). Harder searches on other potentials found a form over 0.05 eV lower, in the bulk or at the boundary, in none of 40 random cases, and on the faces in 1 of 40.", "lab_check": "This sort missed its lab check, of segregation energies in metals. Differences between guests' enthalpies in one metal were off by 0.43 eV, or 139% of their measured size. The median of three of our higher-energy boundaries stood for a polycrystal. Ours is the lowest site's energy at 0 K, while a measurement is made hot, and averages over many sites.", "clean_boundary": {"method": "r²SCAN", "crystal": "fcc", "sigma": 9, "disorientation_deg": 38.94, "energy_J_m2": 1.179, "excess_volume_A": 0.27, "work_of_separation_J_m2": 3.84, "roomiest_hole_radius_A": 2.08, "roomiest_hole_radius_in_the_bulk_A": 1.9, "repeat_in_coincidence_cells": 1, "found_by": "A search of 1,850 trials on interatomic potentials, ranked by the learned PET-MAD, varied the grains' slide, the boundary's number of atoms and its repeat, at the crystal's composition. r²SCAN relaxed the lowest candidates, and this is the lowest of those that ended soundly, or the simplest that ties with it."}, "in_the_perfect_crystal": [{"form": "in place of Rh", "r²SCAN": {"site_without_the_guest": {"neighbours": "12 Rh at a mean 2.69 Å", "Voronoi_volume_A3": 13.7}, "guest_to_neighbours_A": {"Rh": [2.7, 2.7, 2.7, 2.7, 2.7, 2.7, 2.7, 2.7, 2.7, 2.7, 2.7, 2.7]}, "guest_Voronoi_volume_A3": 14.0, "largest_move_of_the_host_A": 0.02, "guest_Bader_charge_e": 1.62}}], "at_the_boundary": [{"form": "in place of Rh, 3.6 Å from the plane", "such_places_per_nm2": 9.23, "r²SCAN": {"site_without_the_guest": {"neighbours": "12 Rh at a mean 2.69 Å", "Voronoi_volume_A3": 13.8}, "guest_to_neighbours_A": {"Rh": [2.69, 2.69, 2.69, 2.69, 2.7, 2.71, 2.71, 2.71, 2.71, 2.76, 2.76, 2.76]}, "guest_Voronoi_volume_A3": 14.2, "largest_move_of_the_host_A": 0.07, "guest_Bader_charge_e": 1.62, "segregation_energy_eV": -0.18}}, {"form": "in place of Rh, 1.7 Å from the plane", "such_places_per_nm2": 9.23, "r²SCAN": {"site_without_the_guest": {"neighbours": "12 Rh at a mean 2.74 Å", "Voronoi_volume_A3": 14.6}, "guest_to_neighbours_A": {"Rh": [2.65, 2.65, 2.65, 2.66, 2.72, 2.72, 2.75, 2.79, 2.79, 2.84, 2.84, 3.17]}, "guest_Voronoi_volume_A3": 15.1, "largest_move_of_the_host_A": 0.06, "guest_Bader_charge_e": 1.61, "segregation_energy_eV": -0.12}}, {"form": "in place of Rh, 1.1 Å from the plane (the roomiest site)", "such_places_per_nm2": 9.23, "r²SCAN": {"site_without_the_guest": {"neighbours": "10 Rh at a mean 2.66 Å", "Voronoi_volume_A3": 14.9}, "guest_to_neighbours_A": {"Rh": [2.51, 2.59, 2.59, 2.72, 2.72, 2.8, 2.8, 2.82, 2.82, 2.85, 3.08]}, "guest_Voronoi_volume_A3": 15.6, "largest_move_of_the_host_A": 0.13, "guest_Bader_charge_e": 1.61, "segregation_energy_eV": -0.11}}, {"form": "in place of Rh, 2.4 Å from the plane", "such_places_per_nm2": 9.23, "r²SCAN": {"site_without_the_guest": {"neighbours": "11 Rh at a mean 2.67 Å", "Voronoi_volume_A3": 14.4}, "guest_to_neighbours_A": {"Rh": [2.64, 2.64, 2.64, 2.64, 2.73, 2.73, 2.75, 2.75, 2.76, 2.76, 2.83]}, "guest_Voronoi_volume_A3": 15.0, "largest_move_of_the_host_A": 0.08, "guest_Bader_charge_e": 1.61, "segregation_energy_eV": -0.04}}, {"form": "in place of Rh, 3.0 Å from the plane (the tightest site)", "such_places_per_nm2": 9.23, "r²SCAN": {"site_without_the_guest": {"neighbours": "12 Rh at a mean 2.68 Å", "Voronoi_volume_A3": 13.6}, "guest_to_neighbours_A": {"Rh": [2.64, 2.65, 2.68, 2.68, 2.68, 2.68, 2.7, 2.7, 2.71, 2.71, 2.73, 2.73]}, "guest_Voronoi_volume_A3": 13.8, "largest_move_of_the_host_A": 0.03, "guest_Bader_charge_e": 1.61, "segregation_energy_eV": -0.01}}, {"form": "in place of Rh, 0.6 Å from the plane", "such_places_per_nm2": 9.23, "r²SCAN": {"site_without_the_guest": {"neighbours": "10 Rh at a mean 2.63 Å", "Voronoi_volume_A3": 14.1}, "guest_to_neighbours_A": {"Rh": [2.54, 2.65, 2.65, 2.65, 2.66, 2.66, 2.67, 2.67, 2.72, 2.72]}, "guest_Voronoi_volume_A3": 14.6, "largest_move_of_the_host_A": 0.08, "guest_Bader_charge_e": 1.59, "segregation_energy_eV": 0.19}}], "lowest_form": {"segregation_energy_eV": {"r²SCAN": -0.18, "PBEsol": -0.17, "RPBE": -0.16}, "agreement": "The methods agree on the sign. In r²SCAN, PBEsol and RPBE the boundary binds the guest. They span 0.02 eV, or 11% of the largest."}, "cohesion": {"method": "The cell is parted at the weakest cut that was found for the clean boundary (others may be as weak) by 13 Å of vacuum, with a dipole correction, and relaxed. The change in the work of separation is the guest's energy on the faces less that in its lowest form at the boundary (Rice and Wang's measure), so a positive one strengthens it and a negative one embrittles it. This is ideal brittle parting, with no plasticity, and it matters only as far as the guest gathers there. r²SCAN relaxed 5 of the potential's forms on the faces.", "lab_check": "This sort passed its lab check, of the sign of a guest's effect on cohesion in metals. Most of those measurements are loose, and the size of the change is unchecked.", "doubts": ["Some of these results are doubtful; see the notes after them."], "with_the_guest_in_its_lowest_form_on_or_just_under_either_face": {"form": "in place of Rh, 0.2 Å beyond the outermost plane of a face", "r²SCAN": {"site_without_the_guest": {"neighbours": "7 Rh at a mean 2.64 Å"}, "guest_to_neighbours_A": {"Rh": [2.74, 2.74, 2.77, 2.77, 2.79, 2.79, 2.81]}, "largest_move_of_the_host_A": 0.07, "guest_Bader_charge_e": 1.5, "change_in_work_function_eV": -0.25, "segregation_energy_eV": -0.98}, "change_in_work_of_separation_eV_per_guest": {"r²SCAN": -0.8, "PBEsol": -1.05, "RPBE": -0.66}, "at_this_coverage": {"r²SCAN": {"J_m2": -0.15, "percent_of_the_clean_work": -3.9}}, "agreement": "The methods agree on the sign. In r²SCAN, PBEsol and RPBE it lowers the work of separation of the boundary. They span 0.39 eV, or 37% of the largest."}, "with_the_guest_left_where_that_cut_finds_it": "That cut misses the guest, which stays 3.0 Å under a face.", "notes_on_the_results": {"doubts": ["In r²SCAN, on the faces, the cell without the guest is magnetic, which may be an artefact."]}}, "structure": {"about": "The lowest form at the boundary, relaxed in r²SCAN, in Å, from the guest outwards. The boundary is normal to z.", "cell": [[5.375, 8.062, 0.0], [-5.375, 8.062, 0.0], [0.0, 0.0, 24.61]], "atoms": "Mg 0.00 0.00 0.00; Rh -1.35 -2.21 -0.72; Rh 0.00 1.01 2.50; Rh 1.35 -2.21 -0.72; Rh 1.35 2.27 0.53; Rh -1.35 2.27 0.53; Rh 1.35 -1.40 1.89; Rh -1.35 -1.40 1.89; Rh -2.71 0.01 -0.07; Rh 2.71 0.01 -0.07; Rh 1.35 1.36 -1.99; Rh -1.35 1.36 -1.99; Rh 0.00 -0.86 -2.63; Rh 0.00 -3.53 1.16; Rh -2.68 0.98 2.42; Rh 2.68 0.98 2.42; Rh 2.67 -0.86 -2.61; Rh -2.67 -0.86 -2.61; Rh 0.00 3.60 -1.37; Rh 0.00 -0.89 4.08; Rh 1.35 3.15 2.99; Rh -1.35 3.15 2.99; Rh -2.68 -3.54 1.17; Rh 2.68 -3.54 1.17; Rh 4.03 -1.37 1.86; Rh -4.03 -1.37 1.86; Rh 0.00 -4.45 -1.37; Rh 0.00 4.52 1.16; Rh -1.34 -3.08 -3.25; Rh 1.34 -3.08 -3.25; Rh 4.03 1.35 -1.99; Rh -4.03 1.35 -1.99; Rh 2.68 3.60 -1.38; Rh -2.68 3.60 -1.38; Rh 0.00 2.72 -3.87; Rh 1.34 0.48 -4.52; Rh -1.34 0.48 -4.52; Rh 2.69 -0.87 4.09; Rh -2.69 -0.87 4.09; Rh 2.69 2.72 -3.88; Rh -2.69 2.72 -3.88; Rh 0.00 -1.75 -5.18; Rh -1.35 -3.04 4.63; Rh 1.34 -3.04 4.63; Rh 0.00 2.68 5.22; Rh 1.34 -4.93 2.99; Rh -1.34 -4.93 2.99; Rh -1.35 -5.80 0.52; Rh 1.35 -5.80 0.52; Rh 1.35 5.85 -0.71; Rh -1.35 5.85 -0.71; Rh -2.69 -1.74 -5.16; Rh 2.69 -1.74 -5.16; Rh 1.34 0.50 5.90; Rh -1.34 0.50 5.90; Rh 4.03 0.48 -4.52; Rh -4.03 0.48 -4.52; Rh -1.34 4.98 -3.25; Rh 1.35 4.98 -3.25; Rh 2.69 2.68 5.22; Rh -2.69 2.68 5.22; Rh 0.00 -5.34 -3.87; Rh 0.00 1.82 -6.41; Rh 0.00 -1.76 6.54; Rh 1.34 5.02 4.63; Rh -1.34 5.02 4.63; Rh -1.35 -4.00 -5.76; Rh 1.35 -4.00 -5.76; Rh 4.03 0.50 5.90; Rh -4.03 0.50 5.90; Rh -1.34 4.07 -5.76; Rh 1.34 4.07 -5.76; Rh 2.69 1.82 -6.41; Rh -2.69 1.82 -6.41; Rh -1.34 -0.36 -7.09; Rh 1.34 -0.36 -7.09; Rh 2.69 -1.76 6.55; Rh -2.69 -1.76 6.55; Rh 0.00 -7.08 2.43; Rh 0.00 -5.38 5.21; Rh 0.00 7.20 -2.62; Rh 0.00 1.83 7.78; Rh 0.00 -8.05 -0.07; Rh 0.00 -2.70 -7.67; Rh 0.00 6.32 -5.16; Rh -4.03 -0.36 -7.09; Rh 4.03 -0.36 -7.09; Rh 0.00 7.18 4.09; Rh -1.35 -4.00 7.14; Rh 1.34 -4.00 7.14; Rh 1.34 4.06 7.15; Rh -1.34 4.06 7.15; Rh 2.69 1.84 7.78; Rh -2.69 1.84 7.78; Rh 1.34 -0.41 8.44; Rh -1.34 -0.41 8.44; Rh -2.69 -2.70 -7.67; Rh 2.69 -2.70 -7.67; Rh -1.34 3.20 -8.22; Rh 1.34 3.20 -8.22; Rh 0.00 -6.25 -6.41; Rh 0.00 6.31 6.55; Rh 0.00 -0.83 -9.32; Rh 0.00 5.36 -7.67; Rh 4.03 -0.41 8.44; Rh -4.03 -0.41 8.44; Rh 0.00 -2.67 9.05; Rh -1.34 -4.86 -8.22; Rh 1.34 -4.86 -8.22; Rh -2.69 -0.83 -9.32; Rh 2.69 -0.83 -9.32; Rh 2.69 -2.67 9.05; Rh -2.69 -2.67 9.05; Rh 0.00 -6.23 7.78; Rh -1.34 1.33 -9.87; Rh 1.34 1.33 -9.87; Rh 1.34 3.17 9.69; Rh -1.34 3.18 9.69; Rh 0.00 0.96 10.32; Rh 0.00 5.39 9.05; Rh 2.69 0.96 10.32; Rh -2.69 0.96 10.32; Rh -4.03 1.33 -9.87; Rh 4.03 1.33 -9.87; Rh -1.35 -4.89 9.69; Rh 1.34 -4.89 9.69; Rh 0.00 3.67 -10.46; Rh 1.34 -1.31 10.93; Rh -1.35 -1.31 10.93; Rh 0.00 -4.40 -10.46; Rh -2.69 3.67 -10.46; Rh 2.69 3.67 -10.46; Rh 1.34 -2.21 -11.13; Rh -1.34 -2.21 -11.13; Rh 4.03 -1.31 10.93; Rh -4.03 -1.31 10.93; Rh 0.00 0.04 -11.78; Rh 0.00 7.23 -9.32; Rh 2.69 0.04 -11.78; Rh -2.69 0.04 -11.78; Rh 0.00 -3.55 11.59; Rh 2.69 -3.55 11.60; Rh -2.69 -3.55 11.60; Rh 0.00 4.52 11.60; Rh 1.34 2.29 12.23; Rh -1.34 2.29 12.23; Rh 0.00 -7.11 10.32; Rh 1.34 5.85 -11.13; Rh -1.35 5.85 -11.13; Rh 1.34 -5.77 12.23; Rh -1.34 -5.77 12.23; Rh 0.00 -8.02 -11.78"}, "run_times": ["relaxations with the learned potential PET-MAD, which propose the guest's sites, 3 runs (108 to 152 atoms): 161 to 230 s each on 16 vCPUs (AMD EPYC, Intel Xeon).", "r²SCAN relaxation, 11 runs (108 to 152 atoms): 100 to 1,325 s each on 8 vCPUs (AMD EPYC, Intel Xeon).", "r²SCAN single point, with a search for lower electronic states, in the DFT code, 2 runs (108 to 152 atoms): 33 to 67 s each on one H200.", "r²SCAN single point, with a search for lower electronic states, in the DFT code, 8 runs (108 to 152 atoms): 465 to 1,836 s each on 16 vCPUs (AMD EPYC, Intel Xeon).", "PBEsol stresses of the perfect crystal, for its lattice, in the DFT code (1 atoms): 6 s on 16 vCPUs (AMD EPYC).", "PBEsol single point, with a search for lower electronic states, in the DFT code, 2 runs (108 atoms): 144 to 258 s each on 8 vCPUs (AMD EPYC).", "RPBE stresses of the perfect crystal, for its lattice, in the DFT code (1 atoms): 5 s on 16 vCPUs (AMD EPYC).", "RPBE single point, with a search for lower electronic states, in the DFT code, 2 runs (108 atoms): 247 to 452 s each on 8 vCPUs (AMD EPYC).", "PBEsol single point, with a search for lower electronic states, in the DFT code (152 atoms): 556 s on 16 vCPUs (Intel Xeon).", "PBEsol single point, with a search for lower electronic states, in the DFT code, 2 runs (152 atoms): 22 to 24 s each on one H200.", "RPBE single point, with a search for lower electronic states, in the DFT code (152 atoms): 695 s on 16 vCPUs (Intel Xeon).", "RPBE single point, with a search for lower electronic states, in the DFT code, 2 runs (152 atoms): 24 s each on one H200.", "r²SCAN relaxation (152 atoms): 36 s on one H200.", "r²SCAN relaxation, in which at least one calculation stopped for want of memory, 3 runs: 1,084 to 1,629 s each on 16 vCPUs (AMD EPYC, Intel Xeon, Intel Xeon 6975P-C).", "r²SCAN relaxation, 5 runs (152 to 153 atoms): 39 to 55 s each on one H100.", "r²SCAN relaxation (152 atoms): 1,238 s on 16 vCPUs (AMD EPYC).", "r²SCAN single point, with a search for lower electronic states, in the DFT code, 2 runs (152 atoms): 74 to 88 s each on one H100.", "PBEsol single point, with a search for lower electronic states, in the DFT code, 2 runs (152 atoms): 27 to 37 s each on one H100.", "RPBE single point, with a search for lower electronic states, in the DFT code, 2 runs (152 atoms): 29 to 37 s each on one H100."]}